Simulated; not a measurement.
{"formula": "Gd(OH)2Cl", "space_group": "Pnma", "property": "Bader charges", "method": {"name": "r²SCAN+rVV10, with Bader's analysis of the density", "program": "our DFT code", "known_error": "In our tests on over 100 crystals, our DFT code's and VASP's mean charges of an element differed by 0.01 e in the median, and by about 0.3 e at most, in perchlorates, where our DFT code's match a calculation with all the electrons."}, "notes": ["A Bader charge is not an oxidation state: in a salt it's usually smaller, and in an alloy it also counts how the atoms share the space.", "Our own script averages the atoms' charges, and gives any maximum of the density on a bond between two like atoms of a non-metal or metalloid to those atoms.", "The remaining notes are on the crystal's structure and ground state.", "The gap in r²SCAN+rVV10 is typically 20 to 30% too narrow, by our tests.", "r²SCAN+rVV10 can choose the wrong magnetic order, or give one to a crystal that really has none."], "caution": "The crystal's structure or ground state is in some doubt; see the notes after the results.", "values": {"mean_charges_e": {"Gd": 2.22, "O": -1.31, "H": 0.59, "Cl": -0.77}, "mean_basin_volumes_Å3": {"Gd": 14.4, "O": 13.2, "H": 2.1, "Cl": 26.6}}, "structure": {"cell": {"a": 12.53, "b": 3.697, "c": 6.187}, "sites": [["Gd", "4c", 0.0604, 0.25, 0.2483], ["O", "4c", 0.045, 0.25, 0.6338], ["O", "4c", 0.418, 0.25, 0.4995], ["H", "4c", 0.1152, 0.25, 0.7], ["H", "4c", 0.3461, 0.25, 0.442], ["Cl", "4c", 0.2811, 0.25, 0.9095]], "relaxed_in": "r²SCAN+rVV10", "starting_structure": "a guess, made by putting other elements into another crystal's structure, and relaxing or resizing it with learned potentials"}, "ground_state": {"method": "r²SCAN+rVV10", "program": "our DFT code", "energy_above_hull_meV_per_atom": 0, "magnetic_order": "ferrimagnetic", "kind_of_order_is_decided_in_this_method": false}, "notes_on_the_results": {"notes": ["The remaining notes are on the crystal's structure and ground state.", "The crystal's strongest bonds, judged by their lengths, formed layers before its relaxation, and now form a three-dimensional network.", "The magnetic order is undecided, since the lowest states are too close to rank with confidence.", "The gap depends on the order: in r²SCAN+rVV10 and on the same k-points, another state, with opposed spins and no net moment, has a gap that is 0.07 eV wider."]}, "run_times": {"this_property": ["Our DFT code, r²SCAN+rVV10 single point with Bader charges (24 atoms, 144 k-points, spin-polarised): 2.7 min on 16 vCPUs (Intel Xeon)."]}}